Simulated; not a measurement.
{"formula": "YCdIn", "space_group": "P6_3mc", "property": "plasma frequency and Fermi velocity", "method": {"name": "r²SCAN", "program": "The DFT code and BoltzTraP2 26.3.1", "known_error": "In our tests on 28 metals, its plasma frequencies missed the measured ones by 13% in the median and were mostly too high, most of all in the magnets Fe and FeSn, at 1.7 and 2.6 times the measured."}, "notes": ["BoltzTraP2 interpolated the bands from 120 irreducible k-points. The sums over the Fermi surface are at 300 K, without spin–orbit coupling. The plasma frequency is Drude's, unscreened. All electrons are taken to have one mean free path λ, which isn't calculated. Correlations that make electrons heavier are left out."], "caution": "The crystal's structure or ground state is in some doubt; see the notes after the results.", "structure": {"cell": {"a": 4.819, "c": 7.463}, "sites": [["Y", "2a", 0, 0, 0], ["Cd", "2b", "1/3", "2/3", 0.2018], ["In", "2b", "1/3", "2/3", 0.7875]], "relaxed_in": "r²SCAN", "starting_structure": "a guess, made by putting other elements into another crystal's structure, and relaxing or resizing it with learned potentials"}, "values": {"plasma_frequency_eV": 2.23, "rms_fermi_velocity_1e5_m_per_s": 5.76, "resistivity_times_mean_free_path_1e-16_ohm_m2": 58.3, "lowest_plasma_frequency_eV": 1.53, "highest_plasma_frequency_eV": 2.51, "resistivity_times_mean_free_path_along_best_axis_1e-16_ohm_m2": 46.7, "resistivity_times_mean_free_path_along_worst_axis_1e-16_ohm_m2": 116}, "ground_state": {"method": "r²SCAN", "program": "dft", "energy_above_hull_meV_per_atom": 0, "magnetic_order": "none"}, "notes_on_the_results": {"notes": ["The plasma frequency is 2.51 eV in the ab plane and 1.53 along c, with a root mean square of 2.23. On their own k-mesh, these sums have 0.14 states per eV and atom at the Fermi level.", "The resistivity times λ is 46.7 × 10⁻¹⁶ Ω m² in the ab plane and 116 along c, with a harmonic mean of 58.3.", "The remaining notes are on the crystal's structure and ground state.", "Learned potentials relaxed some other structures of this formula and put them higher, and DFT didn't calculate them, so one may still be lower."]}, "run_times": {"this_property": ["r²SCAN single point with band energies, 2 runs (6 atoms, 384 k-points): 20 s (bands at 56 k-points) and 24 s (bands at 120 k-points) on 4 vCPUs (Intel Xeon).", "r²SCAN single point with band energies (6 atoms, 384 k-points, bands at 320 k-points): 17 s on 16 vCPUs (Intel Xeon).", "BoltzTraP2, band interpolation and Boltzmann transport, 2 runs (6 atoms, 4 bands): 3 s (56 irreducible k-points) and 3 s (120 irreducible k-points) on 4 vCPUs (Intel Xeon).", "Together these used 7.9 vCPU-minutes."]}}